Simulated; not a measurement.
{"material": "amorphous Si₇₃Sc₁₉Ti₈ oxynitride with 6% N", "family": "silicate, aluminate and oxynitride glasses", "design": {"Al": 0, "Mg": 0, "Sr": 0, "La": 0, "Y": 0, "Sc": 19, "Ta": 0, "Ti": 8, "nitrogen": 6}, "nominal_atomic_percent": {"Si": 25.62, "Sc": 6.67, "Ti": 2.81, "O": 61.01, "N": 3.89}, "method": "One small cell of this glass, which a learned potential quenched from the melt. r²SCAN in the DFT code relaxed the atoms without spin, in a cell whose volume the potential had set, and HSE06 was run on the result. A gap lies between a cell's highest filled and lowest empty levels at Γ, so tail and defect states count. The formation energy is from the elements' crystals and O₂ and N₂ molecules, with no correction. The quench is many orders of magnitude faster than any real melt's, and the glass has no hydrogen or pores, so a deposited film may be denser or lighter. This composition may crystallise, unmix or lose nitrogen when it is really melted.", "check_against_measurements": "None of these values has been checked against measurements.", "atoms_in_the_cell": {"N": 3, "O": 47, "Sc": 5, "Si": 20, "Ti": 2}, "shows_crystalline_order": false, "formation_energy_ev_per_atom": -2.952, "r2scan_gap_ev": 3.103, "hse06_gap_ev": 4.36, "relaxation": {"converged": true, "steps": 9, "energy_change_ev": -0.15, "largest_force_left_ev_per_angstrom": 0.034}, "structure_from_the_learned_potential": {"cubic_cell_side_angstrom": 10.301, "positions_angstrom": {"N": [[9.884, 4.624, 3.088], [0.482, 8.342, 10.179], [9.919, 1.801, 2.904]], "O": [[0.917, 4.485, 7.461], [8.135, 4.332, 8.807], [6.953, 6.248, 6.92], [1.881, 2.254, 1.312], [0.823, 0.225, 7.349], [3.526, 10.257, 7.433], [0.315, 5.766, 0.623], [8.076, 8.166, 0.487], [8.063, 5.076, 1.063], [10.283, 0.686, 0.435], [5.4, 8.308, 8.046], [3.322, 8.214, 3.702], [2.366, 2.258, 6.655], [3.308, 5.584, 3.277], [8.928, 7.028, 8.518], [8.14, 3.143, 4.617], [4.017, 3.094, 4.037], [2.514, 6.448, 9.471], [2.586, 4.62, 5.616], [5.962, 5.497, 9.946], [5.325, 8.109, 0.651], [9.635, 5.686, 5.629], [8.738, 7.081, 3.611], [2.368, 1.612, 9.087], [6.014, 1.667, 5.11], [6.648, 2.988, 0.178], [1.071, 6.788, 3.95], [5.097, 5.304, 5.157], [4.931, 8.994, 5.587], [2.48, 10.084, 0.651], [8.548, 9.376, 8.557], [4.201, 0.426, 3.701], [8.117, 1.596, 6.754], [0.388, 3.058, 5.178], [4.316, 1.814, 0.488], [5.909, 2.096, 2.529], [2.245, 7.276, 1.588], [6.464, 0.378, 0.593], [8.216, 9.866, 2.605], [3.044, 7.687, 6.975], [9.882, 3.323, 0.675], [0.572, 9.569, 2.453], [5.965, 8.771, 3.238], [6.484, 3.705, 6.654], [7.747, 8.813, 6.213], [4.518, 5.409, 7.689], [9.504, 9.993, 4.729]], "Sc": [[2.573, 5.88, 7.481], [4.699, 6.849, 9.576], [9.158, 5.279, 7.494], [9.245, 0.029, 6.785], [7.841, 8.655, 4.206]], "Si": [[7.192, 4.471, 10.101], [4.163, 8.83, 7.008], [7.218, 2.511, 5.817], [0.906, 9.688, 0.859], [1.39, 6.908, 0.278], [3.793, 4.625, 4.466], [4.569, 9.167, 4.012], [9.621, 3.149, 3.944], [9.653, 0.12, 3.171], [5.756, 5.148, 6.658], [0.26, 2.042, 1.324], [2.807, 1.361, 0.301], [5.023, 1.825, 3.844], [9.889, 6.074, 4.093], [9.166, 8.265, 9.608], [1.477, 3.529, 6.242], [2.45, 6.976, 3.156], [9.595, 4.756, 1.392], [2.224, 0.936, 7.621], [5.863, 1.832, 0.929]], "Ti": [[7.289, 7.965, 7.663], [6.675, 9.038, 1.335]]}}, "structure_relaxed_by_dft": {"cubic_cell_side_angstrom": 10.301, "positions_angstrom": {"N": [[9.875, 4.631, 3.102], [0.441, 8.315, 10.233], [9.892, 1.793, 2.927]], "O": [[0.963, 4.456, 7.46], [8.166, 4.307, 8.833], [6.993, 6.207, 6.945], [1.867, 2.21, 1.328], [0.799, 0.238, 7.38], [3.491, 10.209, 7.435], [0.315, 5.738, 0.633], [8.021, 8.139, 0.456], [8.063, 5.08, 1.077], [10.263, 0.665, 0.464], [5.381, 8.281, 7.996], [3.302, 8.259, 3.66], [2.388, 2.223, 6.654], [3.337, 5.609, 3.298], [8.968, 6.976, 8.525], [8.158, 3.151, 4.665], [4.09, 3.128, 4.012], [2.486, 6.477, 9.441], [2.628, 4.596, 5.622], [6.08, 5.678, 9.867], [5.272, 8.27, 0.592], [9.664, 5.722, 5.637], [8.752, 7.11, 3.59], [2.369, 1.582, 9.106], [6.046, 1.647, 5.091], [6.496, 3.119, 0.163], [1.069, 6.802, 3.912], [5.117, 5.334, 5.185], [4.911, 9.027, 5.54], [2.444, 10.045, 0.666], [8.516, 9.315, 8.547], [4.205, 0.466, 3.662], [8.119, 1.594, 6.778], [0.405, 3.05, 5.191], [4.311, 1.713, 0.542], [5.971, 2.097, 2.517], [2.289, 7.225, 1.559], [6.576, 0.453, 0.554], [8.206, 9.843, 2.615], [3.041, 7.657, 6.885], [9.864, 3.299, 0.697], [0.547, 9.566, 2.498], [5.941, 8.801, 3.182], [6.464, 3.685, 6.665], [7.677, 8.787, 6.229], [4.533, 5.399, 7.715], [9.435, 9.987, 4.765]], "Sc": [[2.62, 5.866, 7.465], [4.686, 6.917, 9.627], [9.19, 5.231, 7.503], [9.237, 0.023, 6.814], [7.794, 8.634, 4.194]], "Si": [[7.201, 4.536, 10.094], [4.15, 8.813, 6.955], [7.219, 2.501, 5.833], [0.875, 9.666, 0.901], [1.378, 6.887, 0.273], [3.835, 4.642, 4.48], [4.561, 9.205, 3.964], [9.626, 3.155, 3.966], [9.621, 0.112, 3.209], [5.77, 5.145, 6.682], [0.245, 2.02, 1.347], [2.794, 1.313, 0.329], [5.067, 1.84, 3.822], [9.889, 6.091, 4.095], [9.146, 8.217, 9.605], [1.513, 3.507, 6.243], [2.465, 6.984, 3.147], [9.593, 4.733, 1.405], [2.218, 0.921, 7.635], [5.871, 1.865, 0.913]], "Ti": [[7.272, 7.94, 7.663], [6.684, 9.106, 1.28]]}}, "run_times": ["a learned potential's quench at 7 K/ps in LAMMPS, 4 melts to a run, 4 runs (399 atoms): 3,670 to 5,503 s each on 4 vCPUs (AMD EPYC).", "a learned potential's quench of 6 small cells in LAMMPS (80 atoms): 176 s on 4 vCPUs (AMD EPYC).", "r²SCAN relaxation, 6 runs (77 to 80 atoms): 37 to 107 s each on 16 vCPUs (AMD EPYC, Intel Xeon).", "r²SCAN single point, 6 runs (77 to 80 atoms): 6 to 16 s each on 16 vCPUs (AMD EPYC, Intel Xeon).", "HSE06 single point, 6 runs (77 to 80 atoms): 17 to 40 s each on 16 vCPUs (Intel Xeon)."]}